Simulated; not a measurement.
{"formula": "In7Se10", "space_group": "R32", "property": "surface energy and band edges", "of": {"face": "(1 0 -1 1)", "terminations": ["half a plane of Se, with Se at 0.55 Å, In at 0.83 Å, In (out of InSe2) at 1.63 Å and 2 In at 2.60 Å beneath it as cut", "2 Se (out of InSe2), with In at 1.50 Å, half a plane of Se at 1.59 Å and In at 1.84 Å beneath it as cut"]}, "method": {"name": "r²SCAN+rVV10 on a slab", "program": "dft"}, "notes": ["The cut isn't flat, but goes round some atoms.", "The cut breaks 5.0 In–Se (2.63 to 2.68 Å) bonds per nm², for the two new faces together.", "The slab's two sides differ, so its energy and stress are their means, and any pair of numbers is in the order of the terminations.", "The slab is bare and stoichiometric. A learned potential (PET-OMat) chose its cut.", "The remaining notes are on the crystal's structure and ground state.", "The gap in r²SCAN+rVV10 is typically 20 to 30% too narrow, by our tests."], "caution": "Some of these results are doubtful; see the notes after them.", "structure": {"cell": {"a": 13.913, "c": 17.938}, "sites": [["In", "6c", 0, 0, 0.0766], ["In", "18f", -0.0008, 0.5753, 0.7485], ["In", "18f", 0.0881, 0.8915, 0.2708], ["Se", "6c", 0, 0, 0.3336], ["Se", "9d", 0.3984, 0, 0], ["Se", "9e", 0.8357, 0, 0.5], ["Se", "18f", 0.031, 0.5689, 0.3966], ["Se", "18f", 0.0448, 0.1936, 0.132]], "relaxed_in": "r²SCAN+rVV10", "starting_structure": "a guess, made by putting other elements into another crystal's structure, and relaxing or resizing it with learned potentials", "slab": {"atoms": 102, "thickness_A": 30.0, "surface_cell": {"a": 10.01, "b": 10.01, "gamma": 92.0}}}, "values": {"mean_surface_energy_J_per_m2": null, "ionisation_energy_eV": null, "electron_affinity_eV": null}, "ground_state": {"method": "r²SCAN+rVV10", "program": "dft", "energy_above_hull_meV_per_atom": 10, "magnetic_order": "none"}, "notes_on_the_results": {"notes": ["As cut, the slab has an electric field inside, from a polar cut or from charge that passes between its sides, and it wasn't relaxed. Another termination of this face needn't have one. Such a field tilts a slab's levels, and makes its energy depend on its thickness. So its figures are unreliable, and none is given as a value."], "on_the_method": {"known_error": "None applies, since it gives no value."}}, "run_times": {"this_property": ["The learned potential PET-OMat, first guess at the structure, which DFT may not use (34 atoms): 11 s on 4 vCPUs (Intel Xeon).", "The learned potential PET-OMat, screening and relaxations of candidate slabs, 4 runs: from 89 s (at most 128 atoms, 1 face) to 5.4 min (at most 128 atoms, 10 faces) on 16 vCPUs (AMD EPYC), summing to 14 min.", "r²SCAN+rVV10 single point, 18 runs: from 18 s (34 atoms, 24 k-points) to 19 min (102 atoms, 36 k-points, cell with vacuum) on 16 vCPUs, summing to 83 min.", "r²SCAN+rVV10 single point, 2 runs (34 atoms): 59 s (12 k-points) and 85 s (16 k-points) on 4 vCPUs (Intel Xeon).", "r²SCAN+rVV10 relaxation in a fixed cell, 6 runs (cell with vacuum): from 46 s (68 atoms, 4 k-points, 6 steps) to 9.6 min (170 atoms, 2 k-points, 8 steps) on 16 vCPUs, summing to 24 min.", "r²SCAN+rVV10 single point with band energies, 3 runs: from 19 s (34 atoms, 3×3×3 k-mesh, bands at 1 k-point) to 10 min (102 atoms, 4 k-points, bands at 14 k-points, cell with vacuum) on 16 vCPUs, summing to 14 min.", "r²SCAN+rVV10 single point with band energies (170 atoms, 4 k-points, bands at 12 k-points, cell with vacuum): 7.6 min on 32 vCPUs (AMD EPYC).", "r²SCAN+rVV10 single point with band energies (34 atoms, 2×2×2 k-mesh, bands at 1 k-point): 37 s on 4 vCPUs (Intel Xeon).", "HSE06 single point (34 atoms, 2×2×2 k-mesh): 32 s on 32 vCPUs (AMD EPYC).", "HSE06 single point (68 atoms, 2 k-points, cell with vacuum): 3.2 min on 16 vCPUs (Intel Xeon).", "Together these used 41 vCPU-hours.", "These runs were for 5 cuts of its faces together."]}}